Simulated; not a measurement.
{"series": "Pairs of La on a site of Zr with a defect on a site of Zr in monoclinic ZrO2, at the charge -1", "what_changes": "the partner", "about": "These values are gathered from the members' own records, and the series may have further members that aren't given here. A pair of members is compared in the methods that have both. The methods disagree on it if two put it in opposite orders, each by more than any stated margin, and it's otherwise too close to tell if one is within that margin. Signs are counted likewise. A percentage is null where the mean size is within the margin. Agreement between methods doesn't show that they're right.", "quantities": [{"quantity": "the relaxation volume with the Fermi level tied to the valence band's edge, in Å³", "methods_and_checks": ["Plane-wave PAW DFT, from supercells' stresses, with each method on its own lattice. Against measurements, and as a share of their mean size, HSE06 missed the volumes of 12 dopants in Si, Ge, GaAs and diamond by 20% on average, the pressure shifts of 16 levels in Si, Ge, GaAs and InP by 19%, and the traceless dipoles of 6 defects in Si and diamond by 26%, with every clear sign right. Most of those levels' shifts are largely the band's own. No other host was checked, and so no oxide or nitride."], "members": [{"member": "Ge on a site of Zr", "HSE06": 8.6, "DD-r²SCAN": 10.3, "r²SCAN": 10.5}, {"member": "Nb on a site of Zr", "HSE06": 10.7, "DD-r²SCAN": 11.2, "r²SCAN": 11.2}, {"member": "Si on a site of Zr", "HSE06": 11.6, "DD-r²SCAN": 14.4, "r²SCAN": 14.5}, {"member": "Ta on a site of Zr", "HSE06": 10.6, "DD-r²SCAN": 11.3, "r²SCAN": 11.0}, {"member": "Ti on a site of Zr", "HSE06": 10.0, "DD-r²SCAN": 11.7, "r²SCAN": 11.6}], "agreement": {"margin": 0.7, "all methods": {"on_each_member's_sign": {"agree": 5, "disagree": 0}, "on_each_pair's_order": {"agree": 5, "disagree": 0, "too_close_to_tell": 5}}, "DD-r²SCAN against HSE06": {"on_each_member's_sign": {"agree": 5, "disagree": 0}, "on_each_pair's_order": {"agree": 7, "disagree": 0, "too_close_to_tell": 3}, "mean_difference": 1.48, "mean_absolute_difference_as_percent_of_the_mean_size": 14.4, "mean_absolute_difference_in_changes_between_members_as_percent_of_their_mean_size": 83.6}, "r²SCAN against HSE06": {"on_each_member's_sign": {"agree": 5, "disagree": 0}, "on_each_pair's_order": {"agree": 5, "disagree": 0, "too_close_to_tell": 5}, "mean_difference": 1.46, "mean_absolute_difference_as_percent_of_the_mean_size": 14.2, "mean_absolute_difference_in_changes_between_members_as_percent_of_their_mean_size": 95.5}}}]}